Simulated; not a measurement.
{"formula": "Y2Sc3S7", "space_group": "C2/m", "property": "Bader charges", "method": {"name": "r²SCAN, with Bader's analysis of the density", "program": "our DFT code", "known_error": "In our tests on over 100 crystals, our DFT code's and VASP's mean charges of an element differed by 0.01 e in the median, and by about 0.3 e at most, in perchlorates, where our DFT code's match a calculation with all the electrons."}, "notes": ["Sites are numbered by element in the order of the structure's list, and are given only where an element's atoms differ by 0.05 e or more.", "A Bader charge is not an oxidation state: in a salt it's usually smaller, and in an alloy it also counts how the atoms share the space.", "Our own script averages the atoms' charges, and gives any maximum of the density on a bond between two like atoms of a non-metal or metalloid to those atoms.", "Electrons between the atoms, as in an electride, count as an atom's unless the density has a maximum there."], "structure": {"cell": {"a": 12.186, "b": 3.699, "c": 11.249, "beta": 104.61}, "sites": [["Y", "4i", 0.3025, 0, 0.1942], ["Sc", "2a", 0, 0, 0], ["Sc", "4i", 0.1112, 0, 0.4263], ["S", "2d", 0, 0.5, 0.5], ["S", "4i", 0.0292, 0, 0.7839], ["S", "4i", 0.2616, 0, 0.6394], ["S", "4i", 0.3463, 0, 0.9508]], "relaxed_in": "r²SCAN", "starting_structure": "a guess, made by putting other elements into another crystal's structure, and relaxing or resizing it with learned potentials"}, "values": {"mean_charges_e": {"Y": 2.01, "Sc": 1.82, "S": -1.36}, "charges_of_unlike_sites_e": {"S1": -1.38, "S2": -1.32, "S3": -1.38, "S4": -1.36}, "mean_basin_volumes_Å3": {"Y": 14.5, "Sc": 10.2, "S": 26.5}}, "ground_state": {"method": "r²SCAN", "program": "our DFT code", "energy_above_hull_meV_per_atom": 0, "magnetic_order": "none"}, "run_times": {"this_property": ["Our DFT code, r²SCAN single point with Bader charges (12 atoms, 432 k-points): 14 s on 16 vCPUs (AMD EPYC)."]}}